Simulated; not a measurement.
{"formula": "Rb2RhTe3O12", "space_group": "R-3m", "property": "orbital make-up of the electronic states", "method": {"name": "r²SCAN, with Löwdin's projections of the states", "program": "our DFT code", "known_error": "In our tests on 61 crystals, our DFT code and VASP agreed within 0.05 eV on a centre and 1 point on a share nine times in ten, but another choice of orbitals often changes a share by 10 to 60% of itself, and typically moves a centre by 0.1 eV, or by 0.3 for an early metal's d and 0.7 for a metal's p."}, "notes": ["Our DFT code projects the states on free atoms' orbitals, made orthogonal by Löwdin's method, and our own script averages over energy, so counts and shares are approximate.", "A shell's centre is the mean energy of the middle 80% of its filled states, over all its element's atoms, and its marks are the means around their 10% and 90% points. Its count includes its share of the bonds, so a formally empty shell has one too.", "What a shell has below the lowest energy that is counted, as in the 2s bands of N, O and F, is left out, so its count can be short.", "Energies are from the valence-band top, and states are counted down to −12 eV, or −17 for Rb 4p and Te 5s. A shell may have gaps between its marks, so its centre is a mean and needn't be a level. Weight in a distant band can pull a mark far out, and the centre too.", "The shares of the highest filled and the lowest empty state are means over any states that are degenerate with them. Those within 0.3 eV can differ, since a flatter band nearby can outweigh that state.", "The rest of the states lies in shells that aren't named, such as most elements' outer s, or in no orbital, as between the atoms. Most metals' empty p shells aren't projected on, so their neighbours' counts and shares take in part of that weight.", "These states are calculated without spin–orbit coupling, which would split Rb 4p and Te 5p.", "The remaining notes are on the crystal's structure and ground state.", "The magnetic orders were compared without spin–orbit coupling, which is strong on Rh, and can change which is lowest.", "r²SCAN can choose the wrong magnetic order, or give one to a crystal that really has none."], "caution": "The crystal's structure or ground state is in some doubt; see the notes after the results.", "values": {"filled_shells": {"Rb 4p": {"electrons_per_atom": 6.0, "centre_eV": -9.52, "lower_mark_eV": -9.6, "upper_mark_eV": -9.4}, "Rh 4d": {"electrons_per_atom": 6.9, "centre_eV": -3.41, "lower_mark_eV": -6.9, "upper_mark_eV": -0.5}, "Te 5s": {"electrons_per_atom": 0.7, "centre_eV": -10.96, "lower_mark_eV": -12.4, "upper_mark_eV": -5.7}, "Te 5p": {"electrons_per_atom": 1.2, "centre_eV": -6.91, "lower_mark_eV": -9.3, "upper_mark_eV": -3.8}, "O 2p": {"electrons_per_atom": 4.9, "centre_eV": -3.65, "lower_mark_eV": -7.3, "upper_mark_eV": -1.7}}, "shares_within_0.3_eV_of_the_valence_band_top_percent": {"O 2p": 49, "Rh 4d": 47, "Te 5p": 1, "Te 5s": 1, "the rest": 2}, "shares_within_0.3_eV_of_the_conduction_band_bottom_percent": {"Rh 4d": 54, "O 2p": 42, "Te 5p": 1, "the rest": 3}, "shares_of_the_highest_filled_state_percent": {"O 2p": 53, "Rh 4d": 45, "the rest": 2}, "shares_of_the_lowest_empty_state_percent": {"Rh 4d": 57, "O 2p": 38, "Te 5p": 2, "the rest": 3}}, "structure": {"cell": {"a": 7.223, "c": 17.16}, "sites": [["Rb", "6c", 0, 0, 0.3734], ["Rh", "3a", 0, 0, 0], ["Te", "9d", 0.5, 0, 0.5], ["O", "18h", 0.1309, 0.8691, 0.1902], ["O", "18h", 0.1354, 0.8646, 0.9409]], "relaxed_in": "r²SCAN", "starting_structure": "a guess, made by putting other elements into another crystal's structure, and relaxing or resizing it with learned potentials"}, "ground_state": {"method": "r²SCAN", "program": "our DFT code", "energy_above_hull_meV_per_atom": 0, "magnetic_order": "antiferromagnetic"}, "notes_on_the_results": {"notes": ["The highest energy at which Rb 4p holds most of the states is −9.38 eV, with no empty range between that and the next filled states.", "The remaining notes are on the crystal's structure and ground state.", "A distortion to a lower symmetry strains the crystal by up to 0.3% and shifts atoms by up to 0.09 Å, which is averaged out in the structure that is given.", "The ground state's band edges weren't searched for again with spin–orbit coupling, so its gap with that may be too wide.", "Without a U, the gap in r²SCAN of a compound with moments on an open d shell can be several times too narrow."]}, "run_times": {"this_property": ["Our DFT code, r²SCAN single point with density of states (36 atoms, 5×5×5 k-mesh, 10×10×10 k-mesh for the density of states, spin-polarised): 5.9 min on 16 vCPUs (Intel Xeon)."]}}